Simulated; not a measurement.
{"property": "how strain changes a point defect's energies", "host": "zircon-type HfSiO4", "formula": "HfSiO4", "defect": "Y on a site of Hf", "symbol": "Y_Hf", "method": "Plane-wave PAW DFT, in a supercell of 180 sites with one k-point away from Γ, Gaussian smearing of 0.01 eV and no symmetry, at 0 K and without vibrations, dispersion or spin–orbit coupling. Each charge starts from its own lowest site, structure and spin, which a search of many sites, rebonded shapes and random moves had found in r²SCAN and HSE06, without strain and with an older build. HSE06 relaxed the atoms to 0.005 eV/Å without strain, and to 0.01 at each strain of the series. DD-r²SCAN, r²SCAN and HSEsol each moved the atoms again, without strain. Each method has its own lattice and elastic constants, and its cutoff's middle is 510 eV in HSE06, 570 eV in DD-r²SCAN, 570 eV in r²SCAN and 570 eV in HSEsol. DD-r²SCAN is a dielectric-dependent global hybrid on r²SCAN, whose 26.9% of exact exchange is the inverse of r²SCAN's optical permittivity. Each relaxed cell was searched for lower electronic states, with an open shell's net spin held. A strained one starts from the unstrained structure and magnetic order, so another form may come lower under strain. Dipoles come from the stress less the perfect supercell's, averaged over the defect's own symmetry. Charged formation energies have Kumagai and Oba's correction, with r²SCAN's static permittivity and its slope in the strain. Their dipoles take the band edge's own slope, in place of the program's estimated offset.", "known_error": "Against measurements, and as a share of their mean size, HSE06 missed the volumes of 12 dopants in Si, Ge, GaAs and diamond by 20% on average, the pressure shifts of 16 levels in Si, Ge, GaAs and InP by 19%, and the traceless dipoles of 6 defects in Si and diamond by 26%, with every clear sign right. Most of those levels' shifts are largely the band's own. No other host was checked, and so no oxide or nitride.", "definitions": "Strain and stress are positive in tension. The conventional cell's a lies along x and its b in the plane of x and y, and tensors are listed as xx, yy, zz, yz, xz and xy. The elastic dipole is minus the formation energy's slope in the strain, with the atoms' chemical potentials fixed. The relaxation volume is that energy's slope in the pressure, where 1 Å³ is 6.24 meV/GPa. It's the crystal's change of volume at a fixed number of sites. An atom's listed neighbours are only its nearest, and may leave out bonds that are over about a tenth longer. A charged defect's values depend on where its electrons go, and have the Fermi level tied to the valence band's top unless they name the conduction band. Where a strain splits either edge, dipoles and slopes take its mean, while the series takes the highest valence state and the lowest conduction one. Under biaxial strain the crystal is a film on the named plane with a free face, and under uniaxial stress a bar along the named direction with free sides, both by linear elasticity. Slopes are for the printed orientation under each equivalent plane or direction. The series takes at each sign the one that lowers the energy most, as if the defect could turn. Each charge is oriented and turned by itself, so the difference of two charges' printed slopes needn't be a level's. The values hold only for the printed form and its copies under the host's symmetry. Any form on an unlike site or along an unlike bond wasn't strained, though it can lie close in energy and have slopes of the other sign.", "notes": ["All the methods share a supercell and k-point that needn't have the host's symmetry. Where an unpaired electron has nearly equal orbitals to choose from, that can pick one or turn the dipole.", "r²SCAN has no value for the charge 0, since an atom moved 0.41 Å from HSE06's structure."], "host_crystal": {"space_group": "I4_1/amd", "a_b_c_Å": {"HSE06": [6.591, 6.591, 5.958], "DD-r²SCAN": [6.552, 6.552, 5.937], "r²SCAN": [6.581, 6.581, 5.971], "HSEsol": [6.547, 6.547, 5.927]}, "volume_per_atom_Å3": {"HSE06": 10.78, "DD-r²SCAN": 10.62, "r²SCAN": 10.78, "HSEsol": 10.58}, "bulk_modulus_GPa": {"HSE06": 231, "DD-r²SCAN": 248, "r²SCAN": 235, "HSEsol": 244}, "elastic_constants_in_HSE06_GPa": {"C11": 438, "C12": 66, "C13": 155, "C33": 507, "C44": 116, "C66": 53}, "band_gap_eV": {"HSE06": 7.24, "DD-r²SCAN": 8.67, "r²SCAN": 5.99, "HSEsol": 7.25}, "gap_under_pressure_meV_per_GPa": {"HSE06": 24.6, "DD-r²SCAN": 24.3, "r²SCAN": 24.8, "HSEsol": 22.5}, "dipole_to_add_per_unit_charge_for_the_conduction_band_in_HSE06_eV": [5.8, 5.8, 5.3, 0.0, 0.0, 0.0]}, "states": [{"charge": 0, "net_spin_μB": 1, "structure_in_HSE06": {"point_group_within_0.04_Å": "1", "in_words": "One Y has 8 O at 2.22 to 2.38 Å and 2 Si at 3.00 to 3.03 Å, and lies on a site of Hf, which in the perfect crystal has 8 neighbours at a mean 2.19 Å. The host's other largest moves are O by 0.46 Å. The largest moments, in μB, are 0.52 on O and 0.31 on O.", "nearest_atoms_Å": ["Y 0.00 0.00 0.00", "O 2.18 0.00 0.40", "O -2.18 0.00 0.40", "O 0.00 -2.19 -0.39", "O 0.02 2.33 -0.33", "O 1.25 0.02 -1.99", "O -1.25 0.02 -1.99", "O 0.00 1.22 2.03", "O 0.01 -1.28 2.00", "Si 0.00 -0.01 -3.00", "Si 0.00 -0.05 3.03", "O -0.21 4.75 -0.73", "O -1.17 6.50 -1.89"]}, "Bader_charges_and_volumes_in_HSE06": "Y +2.33 e and 11.2 Å³; the perfect host's Hf +2.85 e and 9.4 Å³; the perfect host's O -1.54 e and 13.1 Å³; the perfect host's Si +3.30 e and 2.8 Å³", "elastic_dipole_eV": {"HSE06": [13.7, 12.9, 17.7, 0.1, -0.3, 1.1], "DD-r²SCAN": [13.9, 14.9, 18.8, -0.4, -0.2, 0.9], "HSEsol": [13.9, 12.8, 17.4, 0.3, -0.2, 1.2]}, "relaxation_volume_Å3": {"HSE06": 9.9, "DD-r²SCAN": 9.9, "HSEsol": 9.4}, "slopes_of_the_formation_energy": {"meV_per_%_of_biaxial_strain": {"(0 0 1)": {"HSE06": -159, "DD-r²SCAN": -172, "HSEsol": -160}}, "meV_per_%_of_strain_under_uniaxial_stress": {"[1 0 0]": {"HSE06": -79, "DD-r²SCAN": -76, "HSEsol": -81}, "[0 1 0]": {"HSE06": -71, "DD-r²SCAN": -87, "HSEsol": -70}}}}, {"charge": -1, "net_spin_μB": 0, "structure_in_HSE06": {"point_group_within_0.1_Å": "-42m", "in_words": "One Y has 8 O at 2.23 to 2.37 Å and 2 Si at 3.00 to 3.01 Å, and lies on a site of Hf, which in the perfect crystal has 8 neighbours at a mean 2.19 Å.", "nearest_atoms_Å": ["Y 0.00 0.00 0.00", "O 0.00 2.19 -0.39", "O 2.19 0.00 0.39", "O -2.19 0.00 0.39", "O 0.00 -2.19 -0.39", "O 0.00 -1.26 2.01", "O 1.26 0.00 -2.01", "O 0.00 1.26 2.01", "O -1.26 0.00 -2.00", "Si 0.00 0.00 -3.01", "Si 0.00 0.00 3.00"]}, "Bader_charges_and_volumes_in_HSE06": "Y +2.32 e and 11.0 Å³", "elastic_dipole_eV": {"HSE06": [12.9, 12.9, 13.6, 0.0, 0.0, 0.0], "DD-r²SCAN": [13.8, 13.8, 14.4, 0.0, 0.0, 0.0], "r²SCAN": [13.4, 13.4, 13.8, 0.0, 0.0, 0.0], "HSEsol": [13.1, 13.1, 13.5, 0.0, 0.0, 0.0]}, "relaxation_volume_Å3": {"HSE06": 9.0, "DD-r²SCAN": 9.0, "r²SCAN": 9.2, "HSEsol": 8.7}, "relaxation_volume_with_the_Fermi_level_at_the_conduction_band_Å3": {"HSE06": 5.1, "DD-r²SCAN": 5.1, "r²SCAN": 5.2, "HSEsol": 5.1}, "slopes_of_the_formation_energy": {"meV_per_%_of_biaxial_strain": {"(0 0 1)": {"HSE06": -175, "DD-r²SCAN": -189, "r²SCAN": -181, "HSEsol": -180}}, "meV_per_%_of_strain_under_uniaxial_stress": {"[1 0 0], [0 1 0]": {"HSE06": -83, "DD-r²SCAN": -90, "r²SCAN": -86, "HSEsol": -85}}}}], "levels": [{"transition": "(0/-1)", "above_the_valence_band_eV": {"HSE06": 0.31, "DD-r²SCAN": 0.96, "HSEsol": 0.27}, "growth_of_its_distance_from_the_valence_band_meV_per_GPa": {"HSE06": -5, "DD-r²SCAN": -6, "HSEsol": -4}, "growth_of_its_distance_from_the_conduction_band_meV_per_GPa": {"HSE06": 30, "DD-r²SCAN": 30, "HSEsol": 27}}], "agreement_of_the_methods": "Each of the defect's volumes and slopes has 3 to 4 methods. Of the 10 that aren't close to zero, they agree on every sign, and their range is a median 8% of the largest size. They agree on the order of the charges' volumes.", "series_in_HSE06": {"hydrostatic_pressure": {"volume_change_%": [-1.5, 0.0, 1.5], "pressure_GPa": [3.61, 0.0, -3.33], "band_gap_eV": [7.323, 7.238, 7.152], "charge_0": {"change_in_formation_energy_meV": [214, 0, -214], "mean_distance_from_Y_to_its_8_nearest_O_Å": [2.294, 2.309, 2.323]}, "charge_-1": {"change_in_formation_energy_meV": [197, 0, -196], "mean_distance_from_Y_to_its_8_nearest_O_Å": [2.284, 2.297, 2.311]}, "(0/-1)_above_the_valence_band_eV": [0.293, 0.31, 0.328]}, "biaxial_strain_on_(0 0 1)": {"strain_%": [-2.0, -1.0, 0.0, 1.0, 2.0], "stress_GPa": [-9.11, -4.33, 0.0, 3.88, 7.31], "volume_change_per_unit_strain": 1.39, "band_gap_eV": [7.374, 7.32, 7.238, 7.15, 7.062], "rise_of_the_valence_top_beyond_its_mean_slope_meV": [-2, 1, 0, 5, 11], "charge_0": {"change_in_formation_energy_meV": [327, 161, 0, -155, -303], "mean_distance_from_Y_to_its_8_nearest_O_Å": [2.289, 2.298, 2.309, 2.319, 2.33]}, "charge_-1": {"change_in_formation_energy_meV": [366, 177, 0, -175, -342], "mean_distance_from_Y_to_its_8_nearest_O_Å": [2.278, 2.287, 2.297, 2.307, 2.317]}, "(0/-1)_above_the_valence_band_eV": [0.35, 0.326, 0.31, 0.29, 0.271]}, "uniaxial_stress_along_[1 0 0]_unless_another_is_named": {"strain_%": [-1.0, 0.0, 1.0], "stress_GPa": [-4.05, 0.0, 3.74], "volume_change_per_unit_strain": 0.66, "band_gap_eV": [7.277, 7.238, 7.197], "charge_0": {"direction": ["[0 1 0]", null, "[1 0 0]"], "change_in_formation_energy_meV": [71, 0, -80], "mean_distance_from_Y_to_its_8_nearest_O_Å": [2.303, 2.309, 2.313]}, "charge_-1": {"change_in_formation_energy_meV": [84, 0, -83], "mean_distance_from_Y_to_its_8_nearest_O_Å": [2.292, 2.297, 2.302]}, "(0/-1)_above_the_valence_band_eV": [0.323, 0.31, 0.306]}}, "run_times": ["HSE06 relaxation and search for lower states of the perfect supercell, in the DFT code (180 atoms): 38 s on one H200.", "HSE06 relaxation and search for lower states, in the DFT code, 2 runs (180 atoms): 54 to 63 s each on one H100.", "HSE06 relaxations and searches for lower states under strain of the perfect supercell, in the DFT code, 4 runs (180 atoms): 69 to 143 s each on one H200.", "HSE06 relaxations and searches for lower states under strain, in the DFT code, 2 runs (180 atoms): 283 to 307 s each on one H100.", "DD-r²SCAN relaxation and search for lower states of the perfect supercell, in the DFT code (180 atoms): 55 s on one H200.", "DD-r²SCAN relaxation and search for lower states, in the DFT code, 2 runs (180 atoms): 69 to 78 s each on one H100.", "r²SCAN relaxation and search for lower states of the perfect supercell, in the DFT code (180 atoms): 201 s on 16 vCPUs (AMD EPYC).", "r²SCAN relaxation and search for lower states, in the DFT code, 2 runs (180 atoms): 262 to 683 s each on 16 vCPUs (AMD EPYC, Intel Xeon).", "HSEsol relaxation and search for lower states of the perfect supercell, in the DFT code (180 atoms): 69 s on one H100.", "HSEsol relaxation and search for lower states, in the DFT code, 2 runs (180 atoms): 73 to 74 s each on one H100."]}